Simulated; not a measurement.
{"subject": "Segregation of Ag to the Σ3 (111)[1-10] symmetric tilt boundary of W (bcc)", "series": ["Guests at the Σ3 (111)[1-10] symmetric tilt boundary of W (bcc), in which the guest changes", "Ag at the grain boundaries of W (bcc), in which the boundary changes", "Ag at the Σ3 (111)[1-10] symmetric tilt boundary of bcc metals, in which the host changes"], "method": "Plane-wave PAW r²SCAN, at a cutoff of 420 eV, with no spin–orbit coupling, zero-point energy or entropy. The periodic cell has 120 sites and one guest for every 0.70 nm² of the boundary, 9.0 Å from its images. Its size is fixed, and its second boundary, whose atoms are held, is 14.1 Å away. The learned potential PET-MAD proposed forms at the boundary from 16 starts. r²SCAN relaxed 6 of those forms, mostly the likeliest to be lowest. The perfect crystal, in a cell of 128 sites, was searched likewise. The starts had the guest both on sites and in holes, and an atom that it replaces goes to the perfect crystal. A guest beside a vacancy wasn't tried, and a large one may lie lower there. Relaxations ran to 0.015 eV/Å, looser than the program's default, on 6 k-points with a Gaussian smearing of 0.25 eV. Each energy is a single point on 30 k-points, at a smearing of 0.15 eV, with a search for lower electronic states, extrapolated to no smearing. In those the program solves a few k-points and interpolates to the rest, which isn't its default, and the search's trials take a coarser mesh. The other cells' meshes are about as dense. The other methods are such single points on r²SCAN's lowest structures, scaled to their own volume of W: PBEsol (330 eV, lengths × 0.9952) and RPBE (330 eV, lengths × 1.0091). Neighbours are an element's atoms up to 1.25 times as far as its nearest. A segregation energy is a form's energy less that of the guest's lowest form in the perfect crystal, so a negative one means that the boundary binds it. Whether the guest would dissolve or precipitate isn't tested.", "known_errors": "In our tests on 14 cases in metals, twice the area moved the lowest segregation energy by 0.04 eV on average (6% of the mean size, and at most 0.20 eV), and the change in the work of separation by 0.05 eV on average (5% of the mean size, and at most 0.39 eV). Harder searches on other potentials found a form over 0.05 eV lower, in the bulk or at the boundary, in none of 40 random cases, and on the faces in 1 of 40.", "lab_check": "This sort missed its lab check, of segregation energies in metals. Differences between guests' enthalpies in one metal were off by 0.43 eV, or 139% of their measured size. The median of three of our higher-energy boundaries stood for a polycrystal. Ours is the lowest site's energy at 0 K, while a measurement is made hot, and averages over many sites.", "clean_boundary": {"method": "r²SCAN", "crystal": "bcc", "sigma": 3, "disorientation_deg": 60.0, "energy_J_m2": 2.584, "excess_volume_A": 0.36, "work_of_separation_J_m2": 5.09, "roomiest_hole_radius_A": 2.16, "roomiest_hole_radius_in_the_bulk_A": 1.77, "repeat_in_coincidence_cells": 1, "found_by": "A search of 3,312 trials on interatomic potentials, ranked by the learned PET-MAD, varied the grains' slide, the boundary's number of atoms and its repeat, at the crystal's composition. r²SCAN relaxed the lowest candidates, and this is the lowest of those that ended soundly, or the simplest that ties with it. Another form lies within 3% of its energy."}, "in_the_perfect_crystal": [{"form": "in place of W", "r²SCAN": {"site_without_the_guest": {"neighbours": "14 W at a mean 2.92 Å", "Voronoi_volume_A3": 15.9}, "guest_to_neighbours_A": {"W": [2.79, 2.79, 2.79, 2.79, 2.79, 2.79, 2.79, 2.79, 3.14, 3.14, 3.14, 3.14, 3.14, 3.14]}, "guest_Voronoi_volume_A3": 16.4, "largest_move_of_the_host_A": 0.04, "guest_Bader_charge_e": -0.5}}], "at_the_boundary": [{"form": "in place of W, on the plane (the roomiest site)", "such_places_per_nm2": 5.75, "r²SCAN": {"site_without_the_guest": {"neighbours": "14 W at a mean 3.05 Å", "Voronoi_volume_A3": 19.1}, "guest_to_neighbours_A": {"W": [2.9, 2.9, 2.93, 2.93, 2.93, 2.93, 2.93, 2.93, 3.24, 3.24, 3.24, 3.24, 3.24, 3.24]}, "guest_Voronoi_volume_A3": 19.4, "largest_move_of_the_host_A": 0.07, "guest_Bader_charge_e": -0.43, "segregation_energy_eV": -1.44}}, {"form": "in place of W, 2.0 Å from the plane", "such_places_per_nm2": 11.5, "r²SCAN": {"site_without_the_guest": {"neighbours": "13 W at a mean 2.96 Å", "Voronoi_volume_A3": 17.4}, "guest_off_that_site_A": 0.37, "guest_to_neighbours_A": {"W": [2.68, 2.68, 2.68, 2.88, 2.88, 2.88, 3.05, 3.05, 3.05, 3.12]}, "guest_Voronoi_volume_A3": 18.1, "largest_move_of_the_host_A": 0.07, "guest_Bader_charge_e": -0.42, "segregation_energy_eV": -1.09}}, {"form": "in place of W, 1.2 Å from the plane (the tightest site)", "such_places_per_nm2": 11.5, "r²SCAN": {"site_without_the_guest": {"neighbours": "11 W at a mean 2.82 Å", "Voronoi_volume_A3": 16.0}, "guest_to_neighbours_A": {"W": [2.51, 2.61, 2.7, 2.71, 2.71, 2.95, 2.95, 2.95, 2.99, 2.99, 2.99]}, "guest_Voronoi_volume_A3": 16.2, "largest_move_of_the_host_A": 0.08, "guest_Bader_charge_e": -0.84, "segregation_energy_eV": -0.9}}, {"form": "interstitial, on the plane", "such_places_per_nm2": 5.75, "r²SCAN": {"nearest_site_of_the_clean_cell_A": 2.0, "guest_to_neighbours_A": {"W": [2.4, 2.4, 2.71, 2.72, 2.72, 2.88, 2.88, 2.89, 2.89, 2.89, 2.89]}, "guest_Voronoi_volume_A3": 14.7, "largest_move_of_the_host_A": 0.4, "guest_Bader_charge_e": -0.8, "segregation_energy_eV": -0.24}}, {"form": "in place of W, 2.9 Å from the plane", "such_places_per_nm2": 11.5, "r²SCAN": {"site_without_the_guest": {"neighbours": "14 W at a mean 2.92 Å", "Voronoi_volume_A3": 16.1}, "guest_to_neighbours_A": {"W": [2.8, 2.8, 2.8, 2.82, 2.83, 2.83, 2.83, 2.88, 2.99, 2.99, 2.99, 3.17, 3.17, 3.17]}, "guest_Voronoi_volume_A3": 16.5, "largest_move_of_the_host_A": 0.08, "guest_Bader_charge_e": -0.48, "segregation_energy_eV": 0.02}}, {"form": "near a site of W, whose atom it has pushed into a hole, 2.6 Å from the plane", "such_places_per_nm2": 11.5, "r²SCAN": {"site_without_the_guest": {"neighbours": "13 W at a mean 2.96 Å", "Voronoi_volume_A3": 17.4}, "guest_off_that_site_A": 0.66, "guest_to_neighbours_A": {"W": [2.38, 2.43, 2.66, 2.67, 2.67, 2.87, 2.88, 2.88, 2.95, 2.95, 2.96]}, "guest_Voronoi_volume_A3": 14.7, "largest_move_of_the_host_but_for_the_pushed_atom_A": 0.33, "guest_Bader_charge_e": -0.78, "segregation_energy_eV": 0.29}}], "lowest_form": {"segregation_energy_eV": {"r²SCAN": -1.44, "PBEsol": -1.28, "RPBE": -1.3}, "agreement": "The methods agree on the sign. In r²SCAN, PBEsol and RPBE the boundary binds the guest. They span 0.16 eV, or 11% of the largest."}, "cohesion": {"method": "The cell is parted at the weakest cut that was found for the clean boundary (others may be as weak) by 13 Å of vacuum, with a dipole correction, and relaxed. The change in the work of separation is the guest's energy on the faces less that in its lowest form at the boundary (Rice and Wang's measure), so a positive one strengthens it and a negative one embrittles it. This is ideal brittle parting, with no plasticity, and it matters only as far as the guest gathers there. r²SCAN relaxed 3 of the potential's forms on the faces.", "lab_check": "This sort passed its lab check, of the sign of a guest's effect on cohesion in metals. Most of those measurements are loose, and the size of the change is unchecked.", "with_the_guest_in_its_lowest_form_on_or_just_under_either_face": {"form": "added, 1.2 Å beyond the outermost plane of a face", "r²SCAN": {"guest_to_neighbours_A": {"W": [2.75, 2.89, 2.89, 2.89, 3.2, 3.2, 3.21]}, "largest_move_of_the_host_A": 0.08, "guest_Bader_charge_e": -0.33, "change_in_work_function_eV": -0.02, "segregation_energy_eV": -3.0}, "change_in_work_of_separation_eV_per_guest": {"r²SCAN": -1.57, "PBEsol": -1.46, "RPBE": -1.66}, "at_this_coverage": {"r²SCAN": {"J_m2": -0.36, "percent_of_the_clean_work": -7.1}}, "agreement": "The methods agree on the sign. In r²SCAN, PBEsol and RPBE it lowers the work of separation of the boundary. They span 0.20 eV, or 12% of the largest."}, "with_the_guest_left_where_that_cut_finds_it": {"form": "in place of W, 0.3 Å beyond the outermost plane of a face", "r²SCAN": {"site_without_the_guest": {"neighbours": "7 W at a mean 2.77 Å"}, "guest_off_that_site_A": 0.34, "guest_to_neighbours_A": {"W": [2.77, 2.86, 2.86, 2.86, 3.14, 3.14, 3.14]}, "largest_move_of_the_host_A": 0.11, "guest_Bader_charge_e": -0.28, "change_in_work_function_eV": 0.02, "segregation_energy_eV": -2.68}, "change_in_work_of_separation_eV_per_guest": {"r²SCAN": -1.25, "PBEsol": -1.21, "RPBE": -1.35}, "at_this_coverage": {"r²SCAN": {"J_m2": -0.29, "percent_of_the_clean_work": -5.7}}, "agreement": "The methods agree on the sign. In r²SCAN, PBEsol and RPBE it lowers the work of this parting, which isn't the easiest. They span 0.14 eV, or 10% of the largest."}}, "structure": {"about": "The lowest form at the boundary, relaxed in r²SCAN, in Å, from the guest outwards. The boundary is normal to z.", "cell": [[8.963, 0.0, 0.0], [4.482, 7.762, 0.0], [0.0, 0.0, 28.16]], "atoms": "Ag 0.00 0.00 0.00; W 0.00 0.00 2.90; W 0.00 0.00 -2.90; W -2.29 1.32 -1.26; W 2.29 1.32 1.26; W 0.00 -2.64 1.26; W 0.00 -2.65 -1.26; W 2.29 1.32 -1.26; W -2.29 1.32 1.26; W 0.00 2.57 -1.96; W 2.23 -1.29 1.96; W -2.23 -1.29 -1.96; W 0.00 2.58 1.96; W -2.23 -1.29 1.96; W 2.23 -1.29 -1.96; W -4.48 -0.01 0.00; W -2.25 -3.88 0.00; W 0.00 -2.59 3.86; W 0.00 -2.59 -3.86; W -2.24 1.30 -3.86; W 2.24 1.30 3.86; W 2.25 1.30 -3.86; W -2.25 1.30 3.86; W -4.48 -2.59 -1.24; W -4.48 -2.59 1.24; W -4.48 -0.02 -2.90; W -2.26 -3.87 2.90; W -2.25 -3.87 -2.90; W -4.48 -0.02 2.90; W 2.23 -1.29 4.74; W -2.23 -1.29 -4.74; W -2.24 -1.29 4.74; W 2.24 -1.29 -4.74; W 0.00 2.58 -4.74; W 0.00 2.58 4.74; W 4.48 2.59 1.99; W 4.48 2.59 -1.99; W 0.00 0.00 5.66; W 0.00 0.00 -5.66; W -4.48 -2.59 -3.85; W -4.48 -2.59 3.85; W 4.48 2.59 4.75; W 4.48 2.59 -4.75; W 0.00 -2.59 6.58; W 0.00 -2.59 -6.58; W 2.24 1.30 6.58; W -2.24 1.30 -6.58; W 2.24 1.30 -6.58; W -2.25 1.30 6.58; W 2.24 -3.88 5.66; W -2.25 -3.88 5.66; W -2.24 -3.88 -5.66; W 4.48 0.00 5.66; W -4.48 0.00 -5.66; W -6.71 -3.88 0.00; W 2.24 -1.29 7.49; W -2.24 -1.29 -7.49; W 2.24 -1.29 -7.49; W -2.24 -1.29 7.49; W 0.00 2.59 -7.49; W 0.00 2.59 7.49; W -6.71 -3.87 -2.90; W -6.71 -3.87 2.90; W -4.48 -2.59 -6.58; W -4.48 -2.58 6.58; W 0.00 0.00 -8.42; W 0.00 0.00 8.42; W 4.48 2.59 7.49; W 4.48 2.59 -7.49; W 2.24 -3.88 8.42; W 4.48 0.00 8.42; W -2.24 -3.88 8.42; W -2.24 -3.88 -8.42; W 4.48 0.00 -8.42; W -6.72 -3.88 -5.66; W 0.00 -2.58 9.33; W 0.00 -2.59 -9.33; W 2.24 1.30 9.33; W 2.24 1.30 -9.33; W -2.24 1.30 -9.33; W -2.24 1.30 9.33; W 2.24 -1.29 10.22; W 2.24 -1.29 -10.22; W -2.24 -1.29 -10.22; W -2.24 -1.29 10.22; W 0.00 2.59 -10.22; W 0.00 2.59 10.22; W -4.48 -2.58 -9.33; W -4.48 -2.58 9.33; W 0.00 0.01 -11.18; W 0.00 0.01 11.18; W -6.72 -3.88 -8.42; W 4.48 2.59 10.22; W 4.48 2.59 -10.22; W 2.24 -3.87 -11.18; W 2.24 -3.87 11.18; W -2.24 -3.87 11.18; W -2.24 -3.87 -11.18; W 4.48 0.01 11.18; W 4.48 0.01 -11.18; W 0.00 -2.58 -12.08; W 0.00 -2.58 12.08; W 2.24 1.30 -12.08; W 2.24 1.30 12.08; W -2.24 1.30 -12.08; W -2.24 1.30 12.08; W 2.24 -1.29 -12.84; W 2.24 -1.29 12.84; W -2.24 -1.29 -12.84; W -2.24 -1.29 12.84; W 0.00 2.59 -12.84; W 0.00 2.59 12.84; W -4.48 -2.58 -12.08; W -4.48 -2.58 12.08; W 4.48 2.59 -12.84; W 4.48 2.59 12.84; W 0.00 0.01 -14.08; W 2.24 -3.87 -14.08; W -2.24 -3.87 -14.08; W 4.48 0.01 -14.08"}, "run_times": ["relaxations with the learned potential PET-MAD, which propose the guest's sites, 3 runs (120 to 128 atoms): 75 to 107 s each on 16 vCPUs (AMD EPYC, Intel Xeon).", "r²SCAN relaxation, 18 runs (120 to 129 atoms): 121 to 1,053 s each on 8 vCPUs (AMD EPYC, AMD EPYC 9755, Intel Xeon, Intel Xeon 6975P-C, Intel Xeon Platinum 8488C).", "r²SCAN single point, with a search for lower electronic states, in the DFT code, 10 runs (120 to 128 atoms): 279 to 2,144 s each on 16 vCPUs (AMD EPYC, AMD EPYC 9755, Intel Xeon, Intel Xeon 6975P-C).", "PBEsol stresses of the perfect crystal, for its lattice, in the DFT code (1 atoms): 4 s on 16 vCPUs (AMD EPYC).", "PBEsol single point, with a search for lower electronic states, in the DFT code, 3 runs (120 to 128 atoms): 85 to 259 s each on 16 vCPUs (AMD EPYC, AMD EPYC 9755).", "RPBE stresses of the perfect crystal, for its lattice, in the DFT code (1 atoms): 5 s on 16 vCPUs (AMD EPYC).", "RPBE single point, with a search for lower electronic states, in the DFT code, 3 runs (120 to 128 atoms): 82 to 691 s each on 16 vCPUs (AMD EPYC, AMD EPYC 9755, Intel Xeon).", "PBEsol single point, with a search for lower electronic states, in the DFT code, 4 runs (120 to 121 atoms): 21 to 30 s each on one H100.", "RPBE single point, with a search for lower electronic states, in the DFT code, 4 runs (120 to 121 atoms): 23 to 31 s each on one H100.", "r²SCAN single point, with a search for lower electronic states, in the DFT code, 2 runs (120 to 121 atoms): 66 to 87 s each on one H100."]}